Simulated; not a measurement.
{"capacitor": "A film of wurtzite AlN (0001), 8 cation planes thick, at the polar bulk's lattice, between WSi₂(110) electrodes, polarised upwards, with one N moved from the film's outermost layer into the electrode at the top face", "model": "It's a periodic stack at 0 K, which starts as one domain with abrupt, coherent interfaces, though the search may move their outermost anions. One slab of the electrode joins the film's top to the next image's bottom, which shorts the capacitor. The cell's area is 74.9 Å², each plane has 9 of the film's cations, and the electrodes are strained onto it. Unless a change is named, the film starts stoichiometric, in whole bilayers. Polarisation is counted from the flat, layered form's, so it points to the metal-polar face.", "method": "Plane-wave PAW DFT in VASP 6.6.1 at 520 eV, with 2 irreducible k-points, Gaussian smearing of 0.15 eV and no spin. For each face the learned potential PET-MAD proposed structures, from a basin-hopping search of the registry and the outermost atoms' places, at one orientation of the electrode. Where it found several low ones, they were ranked by three DFT steps each, in a film of 6 cation planes whose middle was held as in the bulk. The whole stack's atoms and its third cell vector were then relaxed in r²SCAN+rVV10, with PET-MAD proposing the steps. Every other method is a single point on that structure. In that relaxed stack PET-MAD tried 9 anions to take and 24 places for the atom. After three DFT steps its best starts had 0.00 eV and 0.01 eV over the one that was relaxed in r²SCAN+rVV10, as a neutral cell. The defect repeats every 75 Å² (1.3×10¹⁴ cm⁻²), with its nearest image 9.3 Å away. A defect can trade electrons with the electrodes, and a charged one is then a sheet of charge, which can cost more than a dilute one would. No atom enters or leaves the cell. Where atoms took each other's sites, the defect is given where it ended. The emptied site is carried with the cation planes beside it. The bands' shifts are those of the electrostatic potential at the cations. A barrier is the distance from the Fermi level to the film's band edge, extrapolated to its outermost cations along the straight line of the electrostatic potential at its middle's atoms, whose slope is the field. In a polar (001) fluorite that line is fitted with a tail from each face, which falls to 31% a plane, so its field is the one that the middle would have without the faces' distortions. r²SCAN+rVV10's edges are those of a crystal that repeats the film's middle, on a Γ-centred mesh and without spin–orbit coupling. A layer's offset is null where it lacks a fifth or more of the bulk's anions.", "known_errors": "These energies have no measured values to be checked against. Faces of nearly the same energy can have very different barriers, and the search can miss a lower one. Between HfO₂, Hf₀.₅Zr₀.₅O₂ and ZrO₂ on one electrode, beyond the usual shift between those films, 30% of the barriers differed by over 0.25 eV (14% of their mean), and the worst by 2.5 eV, which can reverse the change on switching. So such a difference may come from the face that was found, and not from the film or electrode.", "numerical_checks": "The relaxation took 8 DFT points, and left a largest force of 0.028 eV/Å. A single point with spin ended with no moment over 0.05 µB.", "the_film's_bulk": {"lattice": "stress-free", "atoms_in_its_cell": 4, "that_cell's_r²SCAN+rVV10_edges_A": [3.101, 3.101, 4.968], "angles_deg": [90.0, 90.0, 120.0], "gaps_eV": {"r²SCAN+rVV10": 4.93, "PBEsol": 4.22, "LDA": 4.32, "RPBE": 4.34, "TASK": 6.01, "HSE06": 5.67}, "the_polar_phase's_r²SCAN+rVV10_polarisation_across_the_film_uC_per_cm2": 135.2, "its_PBEsol_optical_permittivity": 4.7}, "the_electrodes": {"crystal": "tetragonal WSi₂", "face": "WSi₂(110)", "r²SCAN+rVV10_bulk_a_b_c_A": [3.205, 3.205, 7.793], "principal_strains_to_fit_the_film_percent": [3.4, 2.6], "atomic_planes": 5, "atoms_in_its_first_plane": {"W": 4, "Si": 8}}, "energy_to_make_it_eV": {"r²SCAN+rVV10": 4.65, "PBEsol": 4.08, "LDA": 4.07, "RPBE": 4.3, "the_methods_agree_in_sign": "yes", "PBEsol_on_a_finer_k-mesh": 3.97}, "without_the_defect": {"outcome": "It stays polar, with 101% of the bulk's polarisation across its middle.", "r²SCAN+rVV10_barriers_at_the_bottom_and_top_eV": {"for_electrons": [2.69, 3.01], "for_holes": [2.25, 1.93]}, "r²SCAN+rVV10_upward_field_MV_per_cm": 1.8}, "r²SCAN+rVV10_surroundings": {"the_emptied_site": {"height_above_the_bottom_cation_plane_A": 16.79, "its_nearest_atoms_before_A": "Al 1.87; Al 1.88; Al 1.89; Al 1.91", "and_after_A": "Al 1.76; Al 1.81; Al 1.91; Al 2.02; W 2.98"}, "the_moved_or_added_atom": {"height_above_the_bottom_cation_plane_A": 20.76, "its_nearest_atoms_A": "Si 1.80; Si 1.81; W 2.01; W 2.19; Si 2.61; Si 2.76; Si 2.92; Si 2.95", "Bader_charge_e": -1.96, "depth_past_the_electrode's_first_plane_of_metal_A": 0.8}, "electrons_that_the_electrode's_own_atoms_gain_at_the_bottom_and_top_by_Bader": [0.04, -1.8], "cation_planes_from_the_bottom": {"height_A": [0.0, 2.49, 4.97, 7.46, 9.94, 12.43, 14.92, 17.46], "cations'_offset_above_their_layer's_anions_A": [0.57, 0.59, 0.59, 0.59, 0.59, 0.59, 0.59, 0.64], "that_offset_in_the_bulk_A": [0.59, 0.59, 0.59, 0.59, 0.59, 0.59, 0.59, 0.59], "states_at_the_Fermi_level_per_eV_and_cation": [0.0069, 0.00053, 5.5e-05, 1.5e-05, 6.4e-05, 0.00074, 0.0047, 0.015], "cations'_mean_Bader_charge_e": [2.39, 2.4, 2.4, 2.4, 2.4, 2.4, 2.32, 2.11], "that_offset_without_the_defect_A": [0.57, 0.59, 0.59, 0.59, 0.59, 0.59, 0.59, 0.62], "the_defect's_shift_of_the_bands_against_the_Fermi_level_eV": [0.02, 0.01, -0.01, -0.02, -0.04, -0.06, -0.09, -0.2]}}, "r²SCAN+rVV10_structure": {"formula": "Al72N72W20Si40", "cell_A": [[9.302, 0.0, 0.0], [-4.651, 8.056, 0.0], [-0.333, 0.637, 31.777]], "only_these_atoms_are_printed": "those within 4.5 Å of the defect", "the_emptied_site_x_y_z_A": [0.02, 0.02, 16.79], "atoms_x_y_z_A": "N 1.58 0.92 14.29; N 4.68 6.30 14.30; N 7.79 0.93 14.32; N 0.02 3.62 14.33; N -1.52 6.30 14.33; N 1.57 6.30 14.33; Al 0.04 0.03 14.88; Al 1.57 2.70 14.89; Al 3.14 5.41 14.90; Al 3.12 0.03 14.91; Al 6.24 0.04 14.91; Al -3.07 5.42 14.94; Al -1.51 2.71 14.96; N 1.55 2.65 16.76; N 3.16 5.44 16.78; N 6.24 0.03 16.79; N 3.08 0.04 16.80; N -3.09 5.46 16.83; N -1.50 2.71 16.85; Al 1.46 0.85 17.38; Al 1.61 6.29 17.42; Al 4.66 6.40 17.45; Al 0.09 3.60 17.46; Al -1.51 6.33 17.47; Al 7.71 0.95 17.58; Si 6.14 1.53 19.70; W 4.60 7.97 19.77; Si 4.31 5.24 19.91; Si -0.39 2.65 19.94; Si -2.66 6.56 19.95; Si 1.63 6.63 19.95; Si 1.98 1.41 19.96; Si -0.53 5.28 20.00; W 1.91 4.03 20.04; W -0.45 7.96 20.09; N 2.88 7.65 20.76; W 3.09 5.99 22.18; Si 7.64 0.69 22.19; Si -3.85 7.34 22.19; W 0.71 1.96 22.20; Si 0.71 4.66 22.21; Si -1.59 3.30 22.23; Si 5.36 4.63 22.24; W 5.36 1.95 22.25; Si 0.59 7.32 22.26; W 4.18 8.00 24.40; Si 1.88 6.68 24.44; Si 6.51 1.30 24.48"}, "notes_on_the_results": {"doubts": ["In this stack, the bottom electrode's plane 1, counted from the film, rearranged, with atoms 0.7 Å (rms) from its crystal's sites.", "In the capacitor that it's compared with, the bottom electrode's plane 1, counted from the film, rearranged, with atoms 0.7 Å (rms) from its crystal's sites."]}, "run_times": ["r²SCAN+rVV10 relaxation of the film's bulk crystal in VASP (4 atoms): 126 s on 32 vCPUs (AMD EPYC).", "r²SCAN+rVV10, PBEsol, LDA, RPBE, TASK band edges of the film's bulk crystal in VASP (4 atoms): 22 s on 32 vCPUs (AMD EPYC).", "HSE06 band edges of the film's bulk crystal in VASP (4 atoms): 49 s on 32 vCPUs (AMD EPYC).", "r²SCAN+rVV10 Berry phases and PBEsol optical permittivity of the film's bulk crystal in VASP (4 atoms): 206 s on 32 vCPUs (Intel Xeon).", "r²SCAN+rVV10 relaxation of an electrode's bulk crystal in VASP (6 atoms): 1,018 s on 16 vCPUs (AMD EPYC).", "search for an interface's structure with the learned potential PET-MAD, 2 runs (132 atoms): 613 to 901 s each on 32 vCPUs (AMD EPYC, Intel Xeon).", "first relaxation of a capacitor with the learned potential PET-MAD, 5 runs (168 to 204 atoms): 23 to 46 s each on 8 vCPUs (AMD EPYC, Intel Xeon).", "r²SCAN+rVV10 relaxation of a capacitor in VASP, with steps from PET-MAD, 9 runs (168 to 204 atoms): 858 to 3,271 s each on 32 vCPUs (AMD EPYC, Intel Xeon).", "search for a defect's site with the learned potential PET-MAD, 2 runs (204 atoms): 291 to 388 s each on 32 vCPUs (AMD EPYC).", "r²SCAN+rVV10 single point of a capacitor in VASP, with Bader charges by critic2, 2 runs (204 atoms): 787 to 885 s each on 32 vCPUs (AMD EPYC).", "PBEsol, LDA, RPBE single points of a capacitor in VASP, 2 runs (204 atoms): 638 to 736 s each on 32 vCPUs (AMD EPYC).", "PBEsol single point of a capacitor in VASP, 2 runs (204 atoms): 667 to 703 s each on 32 vCPUs (AMD EPYC, Intel Xeon).", "r²SCAN+rVV10 single point of a capacitor with spin in VASP, 2 runs (204 atoms): 1,302 to 1,526 s each on 32 vCPUs (AMD EPYC).", "TASK single point of a capacitor in VASP (204 atoms): 619 s on 32 vCPUs (AMD EPYC).", "r²SCAN+rVV10 band edges and Berry phase of a crystal that repeats the film's middle in VASP (4 atoms): 45 s on 32 vCPUs (AMD EPYC)."]}